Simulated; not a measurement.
{"series": "Pairs of Mg on a site of Si with a defect on a site of Si in 4H-SiC, at the charge +1", "what_changes": "the partner", "about": "These values are gathered from the members' own records, and the series may have further members that aren't given here. A pair of members is compared in the methods that have both. The methods disagree on it if two put it in opposite orders, each by more than any stated margin, and it's otherwise too close to tell if one is within that margin. Signs are counted likewise. A percentage is null where the mean size is within the margin. Agreement between methods doesn't show that they're right.", "quantities": [{"quantity": "the relaxation volume with the Fermi level tied to the conduction band's edge, in Å³", "methods_and_checks": ["Plane-wave PAW DFT, from supercells' stresses, with each method on its own lattice. Against measurements, and as a share of their mean size, HSE06 missed the volumes of 12 dopants in Si, Ge, GaAs and diamond by 20% on average, the pressure shifts of 16 levels in Si, Ge, GaAs and InP by 19%, and the traceless dipoles of 6 defects in Si and diamond by 26%, with every clear sign right. Most of those levels' shifts are largely the band's own. No other host was checked, and so no oxide or nitride."], "members": [{"member": "As on a site of Si", "HSE06": 9.7, "DD-r²SCAN": 9.7, "r²SCAN": 9.8}, {"member": "Mg on a site of Si", "HSE06": 15.5, "DD-r²SCAN": 15.5, "r²SCAN": 15.2}, {"member": "P on a site of Si", "HSE06": 5.1, "DD-r²SCAN": 5.2, "r²SCAN": 5.1}, {"member": "Sc on a site of Si", "HSE06": 17.2, "DD-r²SCAN": 17.3, "r²SCAN": 17.1}, {"member": "a vacancy of Si", "HSE06": 9.5, "DD-r²SCAN": 9.6, "r²SCAN": 9.4}], "agreement": {"margin": 0.7, "all methods": {"on_each_member's_sign": {"agree": 5, "disagree": 0}, "on_each_pair's_order": {"agree": 9, "disagree": 0, "too_close_to_tell": 1}}, "DD-r²SCAN against HSE06": {"on_each_member's_sign": {"agree": 5, "disagree": 0}, "on_each_pair's_order": {"agree": 9, "disagree": 0, "too_close_to_tell": 1}, "mean_difference": 0.06, "mean_absolute_difference_as_percent_of_the_mean_size": 0.5, "mean_absolute_difference_in_changes_between_members_as_percent_of_their_mean_size": 1.0}, "r²SCAN against HSE06": {"on_each_member's_sign": {"agree": 5, "disagree": 0}, "on_each_pair's_order": {"agree": 9, "disagree": 0, "too_close_to_tell": 1}, "mean_difference": -0.08, "mean_absolute_difference_as_percent_of_the_mean_size": 1.1, "mean_absolute_difference_in_changes_between_members_as_percent_of_their_mean_size": 3.0}}}]}